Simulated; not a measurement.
{"solid": "Ti6O", "about": "A crystal that was tested as a rival to conductors in their atomic layer deposition. It may be unstable, or no solid at these temperatures. It was relaxed from 2 structures of databases, of which the lowest goes on, with no shaking. No other forms were searched, so this needn't be the lowest or the usual one.", "method": "Plane-wave PAW DFT, with no Hubbard U or spin–orbit coupling. rev-vdW-DF2 made the structures, and the other functionals are single points on those. Each energy had a search for lower electronic states, and is extrapolated to no smearing. optB88-vdW is close kin to rev-vdW-DF2, so their agreement shows little, and RPBE has no dispersion, which leaves layered and molecular crystals strained or unbound. Every functional's thermal terms come from rev-vdW-DF2's harmonic phonons (by phonopy), at a fixed volume, with no electronic, magnetic or configurational entropy. Melting, sublimation and other changes of phase are ignored.", "lab_check": "This sort of solid hasn't been checked against measurements here.", "formation_in_eV_an_atom": {"from": "solid Ti and O₂ as an ideal gas at 1 bar", "static_energy": {"rev-vdW-DF2": -0.875, "r²SCAN+rVV10": -0.923, "optB88-vdW": -0.888, "RPBE": -0.76}, "agreement_on_that": "The methods agree on the sign, and range over 0.16 eV an atom, or 19% of their mean.", "enthalpy_at_298_K": {"rev-vdW-DF2": -0.871, "r²SCAN+rVV10": -0.919, "optB88-vdW": -0.884, "RPBE": -0.756}, "free_energy_at_200_°C": {"rev-vdW-DF2": -0.791, "r²SCAN+rVV10": -0.838, "optB88-vdW": -0.803, "RPBE": -0.675}, "free_energy_at_300_°C": {"rev-vdW-DF2": -0.774, "r²SCAN+rVV10": -0.821, "optB88-vdW": -0.786, "RPBE": -0.658}, "free_energy_at_400_°C": {"rev-vdW-DF2": -0.757, "r²SCAN+rVV10": -0.805, "optB88-vdW": -0.77, "RPBE": -0.642}}, "in_rev-vdW-DF2": {"space_group": "P-31c (163)", "volume_in_Å³_an_atom": 15.05, "shortest_distances_in_Å": {"O–Ti": 2.083, "Ti–Ti": 2.809}, "structure": {"cell": {"a_Å": 5.081, "b_Å": 5.081, "c_Å": 9.425, "alpha": 90.0, "beta": 90.0, "gamma": 120.0}, "fractional_positions": "Ti 0.6681 0.6644 0.3809; Ti 0.3319 0.9963 0.8809; Ti 0.6644 0.9963 0.6191; Ti 0.6644 0.6681 0.8809; Ti 0.3356 0.3319 0.1191; Ti 0.9963 0.3319 0.3809; Ti 0.3356 0.0037 0.3809; Ti 0.6681 0.0037 0.1191; Ti 0.0037 0.3356 0.8809; Ti 0.3319 0.3356 0.6191; Ti 0.0037 0.6681 0.6191; Ti 0.9963 0.6644 0.1191; O 0.6667 0.3333 0.2500; O 0.3333 0.6667 0.7500"}, "other_forms": [{"space_group": "P-31m (162)", "higher_by_eV_an_atom": 0.013}], "phonons": {"atoms_in_the_supercell": 42, "highest_in_cm⁻¹_with_no_LO–TO_splitting": 506, "zero_point_energy_in_eV_an_atom": 0.047, "entropy_at_298_K_in_J/K_a_mole_of_formula_units": 170.2}}, "run_times": ["rev-vdW-DF2 relaxation of a crystal, 2 runs (7 to 14 atoms): 12 s each on 16 vCPUs (AMD EPYC).", "rev-vdW-DF2 single point, with a search for lower electronic states, 2 runs (7 to 14 atoms): 14 to 21 s each on 16 vCPUs (AMD EPYC).", "r²SCAN+rVV10 single point, with a search for lower electronic states (14 atoms): 37 s on 16 vCPUs (AMD EPYC).", "optB88-vdW single point, with a search for lower electronic states (14 atoms): 18 s on 16 vCPUs (AMD EPYC).", "RPBE single point, with a search for lower electronic states (14 atoms): 15 s on 16 vCPUs (AMD EPYC).", "rev-vdW-DF2 forces for phonopy's finite displacements, in the DFT code (42 atoms): 101 s on 16 vCPUs (AMD EPYC)."]}